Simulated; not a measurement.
{"formula": "Gd2Sc2Si2C", "space_group": "I4/mmm", "property": "plasma frequency and Fermi velocity", "method": {"name": "r²SCAN", "program": "The DFT code and BoltzTraP2 26.3.1", "known_error": "In our tests on 28 metals, its plasma frequencies missed the measured ones by 13% in the median and were mostly too high, most of all in the magnets Fe and FeSn, at 1.7 and 2.6 times the measured."}, "notes": ["BoltzTraP2 interpolated the bands from 12178 irreducible k-points. The sums over the Fermi surface are at 300 K, without spin–orbit coupling, averaged over magnetic domains. The plasma frequency is Drude's, unscreened. All electrons are taken to have one mean free path λ, which isn't calculated. Correlations that make electrons heavier are left out.", "These are the figures of the magnetic order that is given, and can change much with that order.", "The remaining notes are on the crystal's structure and ground state.", "r²SCAN can choose the wrong magnetic order in a metal."], "caution": "Some of these results are doubtful; see the notes after them.", "values": {"plasma_frequency_eV": 1.2, "rms_fermi_velocity_1e5_m_per_s": 4.06, "resistivity_times_mean_free_path_1e-16_ohm_m2": 152, "lowest_plasma_frequency_eV": 1.01, "highest_plasma_frequency_eV": 1.5, "resistivity_times_mean_free_path_along_best_axis_1e-16_ohm_m2": 110, "resistivity_times_mean_free_path_along_worst_axis_1e-16_ohm_m2": 187}, "structure": {"cell": {"a": 4.395, "c": 15.164}, "sites": [["Gd", "4e", 0, 0, 0.1657], ["Sc", "4c", 0, 0.5, 0], ["Si", "4e", 0, 0, 0.3693], ["C", "2a", 0, 0, 0]], "relaxed_in": "r²SCAN", "starting_structure": "a guess, made by putting other elements into another crystal's structure, and relaxing or resizing it with learned potentials"}, "ground_state": {"method": "r²SCAN", "program": "dft", "energy_above_hull_meV_per_atom": 0, "magnetic_order": "antiferromagnetic"}, "notes_on_the_results": {"notes": ["The plasma frequency is 1.01 eV in the ab plane and 1.50 along c, with a root mean square of 1.20. On their own k-mesh, these sums have 0.069 states per eV and atom at the Fermi level.", "The resistivity times λ is 187 × 10⁻¹⁶ Ω m² in the ab plane and 110 along c, with a harmonic mean of 152.", "In this method it has few carriers, whose number rests on a slight overlap of the bands, so these figures are only rough."]}, "run_times": {"this_property": ["r²SCAN single point with band energies, 42 runs (14 atoms, 288 k-points, spin-polarised): from 58 s (bands at 239 k-points) to 2.8 min (bands at 554 k-points) on 16 vCPUs, summing to 68 min.", "BoltzTraP2, band interpolation and Boltzmann transport, 4 runs (14 atoms): from 4 s (10 bands, 82 irreducible k-points) to 14 s (12 bands, 1,564 irreducible k-points) on 4 vCPUs (AMD EPYC), summing to 30 s.", "BoltzTraP2, band interpolation and Boltzmann transport, 2 runs (14 atoms, 12 bands): 56 s (4,348 irreducible k-points) and 7.1 min (12,178 irreducible k-points) on 32 vCPUs.", "Together these used 23 vCPU-hours."]}}